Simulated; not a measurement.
{"formula": "CaScGe2", "space_group": "Amm2", "property": "Bader charges", "method": {"name": "r²SCAN, with Bader's analysis of the density", "program": "our DFT code", "known_error": "In our tests on over 100 crystals, our DFT code's and VASP's mean charges of an element differed by 0.01 e in the median, and by about 0.3 e at most, in perchlorates, where our DFT code's match a calculation with all the electrons."}, "notes": ["A Bader charge is not an oxidation state: in a salt it's usually smaller, and in an alloy it also counts how the atoms share the space.", "Our own script averages the atoms' charges, and gives any maximum of the density on a bond between two like atoms of a non-metal or metalloid to those atoms.", "Electrons between the atoms, as in an electride, count as an atom's unless the density has a maximum there."], "values": {"mean_charges_e": {"Ca": 1.3, "Sc": 1.47, "Ge": -1.39}, "mean_basin_volumes_Å3": {"Ca": 13.7, "Sc": 13.7, "Ge": 29.5}}, "structure": {"cell": {"a": 3.853, "b": 4.249, "c": 10.546}, "sites": [["Ca", "2a", 0, 0, 0], ["Sc", "2b", 0.5, 0, 0.2727], ["Ge", "2a", 0, 0, 0.7271], ["Ge", "2b", 0.5, 0, 0.5644]], "relaxed_in": "r²SCAN", "starting_structure": "a guess, made by putting other elements into a known structure and scaling its cell"}, "ground_state": {"method": "r²SCAN", "program": "our DFT code", "energy_above_hull_meV_per_atom": 104, "magnetic_order": "none"}, "run_times": {"this_property": ["Our DFT code, r²SCAN single point with Bader charges (4 atoms, 2,496 k-points): 40 s on 4 vCPUs (AMD EPYC)."]}}